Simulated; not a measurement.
{"formula": "Ca2CrPt7P3", "space_group": "I-4m2", "property": "magnetic ground state among collinear orders", "method": {"name": "r²SCAN", "program": "dft", "known_error": "On metals of V to Ni other than oxides and halides in our tests, it told rightly whether a magnet has a net moment or is an antiferromagnet in 82 of 96, made strong magnets' net moments 14% too large on average, and gave moments to 13 of 22 that have no magnetic order. Its competing phases and elements may have used any of our builds. Put on one zero, their energies agreed within 0.13 meV per atom in nine of ten, but about one magnetic run in fifty ended in another state."}, "notes": ["The moments are spins alone, and a site's is that within a sphere whose radius is about 0.4 of its atom's shortest bond.", "A label such as Pt1 counts that element's sites, in the structure's order.", "The values with spin–orbit coupling rest on a further run, with no atom moved and the spins started along c. All the others leave it out.", "Plain r²SCAN's moments in the antiferromagnetic metals that we tested were about right where the measured ones are large, but 1 to 2 μB too high where those are about 2 μB or less. Plain r²SCAN also gives moments, small or large, to many metals that have no magnetic order."], "caution": "Some of these results are doubtful; see the notes after them.", "structure": {"cell": {"a": 4.014, "c": 26.99}, "sites": [["Ca", "4e", 0, 0, 0.1659], ["Cr", "2a", 0, 0, 0], ["Pt", "2b", 0, 0, 0.5], ["Pt", "4e", 0, 0, 0.2932], ["Pt", "4f", 0, 0.5, 0.073], ["Pt", "4f", 0, 0.5, 0.5743], ["P", "2c", 0, 0.5, 0.25], ["P", "4e", 0, 0, 0.3776]], "relaxed_in": "r²SCAN", "starting_structure": "a guess, made by putting other elements into another crystal's structure, and relaxing or resizing it with learned potentials"}, "values": {"magnetic_order": "antiferromagnetic", "kind_of_order_is_decided_in_this_method": true, "net_moment_μB_per_formula_unit": 0.0, "site_moments_μB": {"Cr": [3.5, -3.5], "Pt1": [0.04, -0.04], "Pt3": [0.05, -0.05], "Pt4": [0.04, -0.04]}, "with_spin_orbit": {"sizes_of_spin_moments_μB": {"Cr": 3.49}}, "without_it_on_the_same_k_points": {"sizes_of_spin_moments_μB": {"Cr": 3.5}}, "list_of_orders": [{"order": "the ground state's order (spins opposed in none of the Cr–Cr pairs at 4.01 Å and all at 13.79 Å)", "energy_meV_per_magnetic_atom": -11.7}, {"order": "parallel spins", "energy_meV_per_magnetic_atom": 0}, {"order": "spins opposed in all of the Cr–Cr pairs at 4.01 Å and half at 13.79 Å", "energy_meV_per_magnetic_atom": 63}, {"order": "spins opposed in half of the Cr–Cr pairs at 4.01 Å and half at 13.79 Å", "energy_meV_per_magnetic_atom": 121}]}, "ground_state": {"method": "r²SCAN", "program": "dft", "energy_above_hull_meV_per_atom": 0}, "notes_on_the_results": {"notes": ["By their coarse meshes of k-points, the list's energies can be several meV off.", "Spins are parallel out to 12.69 Å, and opposed in all of the Cr–Cr pairs at 13.79 Å and in none at 14.47 Å. The spins form alternating (001) layers, 13.5 Å apart.", "This is the lowest state found from four collinear starts. The list's distances and energies, per Cr, are from rougher runs with fewer k-points, on the structure relaxed from parallel spins. With the full k-points, and relaxed only where that promised a gain, this state lies 7.8 meV per Cr below parallel spins. Relaxing this order promised next to no gain, so its structure is the one to which the parallel start relaxed."]}}